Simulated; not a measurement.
{"series": "On bare β-Ga₂O₃(010), a reagent converts the oxide: one Ga atom leaves with F ligands, and the rest of the reagent stays", "what_changes": "the reagent", "about": "These values are gathered from the members' own records, and the series may have further members that aren't given here. A pair of members is compared in the methods that have both. The methods disagree on it if two put it in opposite orders, each by more than any stated margin, and it's otherwise too close to tell if one is within that margin. Signs are counted likewise. A percentage is null where the mean size is within the margin. Agreement between methods doesn't show that they're right.", "quantities": [{"quantity": "the energy of the conversion, in eV", "methods_and_checks": ["A model of a step in thermal atomic layer etching. Materials and reagents are varied systematically, so this pair needn't be a known or workable etch. Each value is the energy of its equation's right side less the left, so a large positive one is a very unfavourable step. What isn't in square brackets is a gas. Each gas is the one written molecule, though some would condense or form dimers, as those of Al and Ga do strongly. A conversion counts from the free reagent and the bare surface, so it includes the binding of all that stays. The merely adsorbed reagent may lie far lower, so a negative value doesn't show that the oxide is etched. Plane-wave PAW DFT, with no zero-point terms. Learned potentials proposed the structures, r²SCAN+rVV10 converged them, and any other method is a single point on those. RPBE has no dispersion term, so can put a state that dispersion binds, as it does a large adsorbed molecule, far too high. This sort of step hasn't been checked against measurements on surfaces. With two or more ligands on the atom, one search alone can miss a far lower form. "], "members": [{"member": "BF₃", "note": "[surface] + BF₃ → [converted surface] + GaF₃. The whole face can rebuild to a lower form.", "r²SCAN+rVV10": 0.75, "HSE06-D3(BJ)": 0.76, "rev-vdW-DF2": 0.5, "RPBE": 0.16, "ωB97M-V": 0.63}, {"member": "MoF₆", "note": "[surface] + MoF₆ → [converted surface, 3 F] + GaF₃. In the converted surface, 2 of the surface's own O have changed site. That state's energy includes this, on which the methods can differ much. The whole face can rebuild to a lower form.", "r²SCAN+rVV10": -3.88, "HSE06-D3(BJ)": -4.37, "rev-vdW-DF2": -3.43, "RPBE": -3.38, "ωB97M-V": -4.32}, {"member": "NbF₅", "note": "[surface] + NbF₅ → [converted surface, 2 F] + GaF₃. In the converted surface, 2 of the surface's own O have changed site. That state's energy includes this, on which the methods can differ much. The whole face can rebuild to a lower form.", "r²SCAN+rVV10": -1.86, "HSE06-D3(BJ)": -2.1, "rev-vdW-DF2": -1.62, "RPBE": -1.67, "ωB97M-V": -2.03}, {"member": "SiF₄", "note": "[surface] + SiF₄ → [converted surface, 1 F] + GaF₃. The whole face can rebuild to a lower form.", "r²SCAN+rVV10": 0.31, "HSE06-D3(BJ)": 0.17, "rev-vdW-DF2": 0.23, "RPBE": 0.17, "ωB97M-V": 0.15}, {"member": "TaF₅", "note": "[surface] + TaF₅ → [converted surface, 2 F] + GaF₃. In the converted surface, 2 of the surface's own O have changed site. That state's energy includes this, on which the methods can differ much. The whole face can rebuild to a lower form.", "r²SCAN+rVV10": -1.66, "HSE06-D3(BJ)": -1.88, "rev-vdW-DF2": -1.43, "RPBE": -1.45, "ωB97M-V": -1.83}, {"member": "TiF₄", "note": "[surface] + TiF₄ → [converted surface, 1 F] + GaF₃. The whole face can rebuild to a lower form.", "r²SCAN+rVV10": 0.06, "HSE06-D3(BJ)": -0.07, "rev-vdW-DF2": 0.17, "RPBE": 0.28, "ωB97M-V": -0.03}, {"member": "WF₆", "note": "[surface] + WF₆ → [converted surface, 3 F] + GaF₃. In the converted surface, 2 of the surface's own O have changed site. That state's energy includes this, on which the methods can differ much. The whole face can rebuild to a lower form.", "r²SCAN+rVV10": -3.14, "HSE06-D3(BJ)": -3.54, "rev-vdW-DF2": -2.75, "RPBE": -2.63, "ωB97M-V": -3.46}], "agreement": {"margin": 0.03, "all methods but RPBE": {"on_each_member's_sign": {"agree": 6, "disagree": 1}, "on_each_pair's_order": {"agree": 21, "disagree": 0}}, "all methods": {"on_each_member's_sign": {"agree": 6, "disagree": 1}, "on_each_pair's_order": {"agree": 18, "disagree": 2, "too_close_to_tell": 1}}, "HSE06-D3(BJ) against r²SCAN+rVV10": {"on_each_member's_sign": {"agree": 6, "disagree": 1}, "on_each_pair's_order": {"agree": 21, "disagree": 0}, "mean_difference": -0.23, "mean_absolute_difference_as_percent_of_the_mean_size": 14.0, "mean_absolute_difference_in_changes_between_members_as_percent_of_their_mean_size": 9.4}, "rev-vdW-DF2 against r²SCAN+rVV10": {"on_each_member's_sign": {"agree": 7, "disagree": 0}, "on_each_pair's_order": {"agree": 21, "disagree": 0}, "mean_difference": 0.156, "mean_absolute_difference_as_percent_of_the_mean_size": 15.0, "mean_absolute_difference_in_changes_between_members_as_percent_of_their_mean_size": 14.0}, "ωB97M-V against r²SCAN+rVV10": {"on_each_member's_sign": {"agree": 6, "disagree": 0, "too_close_to_tell": 1}, "on_each_pair's_order": {"agree": 21, "disagree": 0}, "mean_difference": -0.21, "mean_absolute_difference_as_percent_of_the_mean_size": 12.6, "mean_absolute_difference_in_changes_between_members_as_percent_of_their_mean_size": 6.4}, "RPBE against r²SCAN+rVV10": {"on_each_member's_sign": {"agree": 7, "disagree": 0}, "on_each_pair's_order": {"agree": 18, "disagree": 2, "too_close_to_tell": 1}, "mean_difference": 0.129, "mean_absolute_difference_as_percent_of_the_mean_size": 20.2, "mean_absolute_difference_in_changes_between_members_as_percent_of_their_mean_size": 20.3}}}]}